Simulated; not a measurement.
{"series": "Local modes of Hf_Si–Si_N in β-Si₃N₄, by charge", "what_changes": "the charge", "about": "These values are gathered from the members' own records, and the series may have further members that aren't given here. A pair of members is compared in the methods that have both. The methods disagree on it if two put it in opposite orders, each by more than any stated margin, and it's otherwise too close to tell if one is within that margin. Signs are counted likewise. A percentage is null where the mean size is within the margin. Agreement between methods doesn't show that they're right.", "quantities": [{"quantity": "the harmonic wavenumber of the highest local vibrational mode of the defect's light atoms and their neighbours, in cm⁻¹"}]}